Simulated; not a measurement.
{"property": "how strain changes a point defect's energies", "host": "β-Ga2O3", "formula": "Ga2O3", "defect": "S on a site of O paired with a vacancy of Ga", "symbol": "S_O–v_Ga", "method": "Plane-wave PAW DFT, in a supercell of 170 sites with one k-point away from Γ, Gaussian smearing of 0.01 eV and no symmetry, at 0 K and without vibrations, dispersion or spin–orbit coupling. Each charge starts from its own lowest site, structure and spin, which a search of many sites, rebonded shapes and random moves had found in r²SCAN and HSE06, without strain and with an older build. HSE06 relaxed the atoms to 0.005 eV/Å without strain, and to 0.01 at each strain of the series. DD-r²SCAN and r²SCAN each moved the atoms again, without strain. Each method has its own lattice and elastic constants, and its cutoff's middle is 510 eV in HSE06, 570 eV in DD-r²SCAN and 570 eV in r²SCAN. DD-r²SCAN is a dielectric-dependent global hybrid on r²SCAN, whose 26.5% of exact exchange is the inverse of r²SCAN's optical permittivity. G₀W₀ gives only the slope of the host's gap, on r²SCAN's orbitals and lattice and among 4×2×2 k-points, and warned that its gap or screening isn't converged. Each relaxed cell was searched for lower electronic states. A strained one starts from the unstrained structure and magnetic order, so another form may come lower under strain. Dipoles come from the stress less the perfect supercell's, averaged over the defect's own symmetry. Charged formation energies have Kumagai and Oba's correction, with r²SCAN's static permittivity and its slope in the strain. Their dipoles take the band edge's own slope, in place of the program's estimated offset.", "known_error": "Against measurements, and as a share of their mean size, HSE06 missed the volumes of 12 dopants in Si, Ge, GaAs and diamond by 20% on average, the pressure shifts of 16 levels in Si, Ge, GaAs and InP by 19%, and the traceless dipoles of 6 defects in Si and diamond by 26%, with every clear sign right. Most of those levels' shifts are largely the band's own. No other host was checked, and so no oxide or nitride.", "definitions": "Strain and stress are positive in tension. The conventional cell's a lies along x and its b in the plane of x and y, and tensors are listed as xx, yy, zz, yz, xz and xy. The elastic dipole is minus the formation energy's slope in the strain, with the atoms' chemical potentials fixed. The relaxation volume is that energy's slope in the pressure, where 1 Å³ is 6.24 meV/GPa. It's the crystal's change of volume at a fixed number of sites. An atom's listed neighbours are only its nearest, and may leave out bonds that are over about a tenth longer. So these volumes and the series leave out the new site that a vacancy's atom may take elsewhere, which its formation volume and enthalpy would include. A charged defect's values depend on where its electrons go, and have the Fermi level tied to the valence band's top unless they name the conduction band. Where a strain splits either edge, dipoles and slopes take its mean, while the series takes the highest valence state and the lowest conduction one. Under biaxial strain the crystal is a film on the named plane with a free face, and under uniaxial stress a bar along the named direction with free sides, both by linear elasticity. The values hold only for the printed form and its copies under the host's symmetry. Any form on an unlike site or along an unlike bond wasn't strained, though it can lie close in energy and have slopes of the other sign.", "notes": ["By the search it can also take the charge -1, 0, +3 and +5, at which it wasn't strained."], "host_crystal": {"space_group": "C2/m", "a_b_c_Å": {"HSE06": [12.279, 3.042, 5.808], "DD-r²SCAN": [12.163, 3.017, 5.77], "r²SCAN": [12.256, 3.04, 5.809]}, "β_in_HSE06_degrees": 103.8, "volume_per_atom_Å3": {"HSE06": 10.53, "DD-r²SCAN": 10.28, "r²SCAN": 10.51}, "bulk_modulus_GPa": {"HSE06": 181, "DD-r²SCAN": 197, "r²SCAN": 181}, "elastic_constants_in_HSE06_GPa": {"C11": 246, "C12": 127, "C13": 135, "C15": -19, "C22": 357, "C23": 81, "C25": 14, "C33": 358, "C35": 8, "C44": 52, "C46": 18, "C55": 76, "C66": 99}, "band_gap_eV": {"HSE06": 4.19, "DD-r²SCAN": 5.74, "r²SCAN": 3.02}, "gap_under_pressure_meV_per_GPa": {"HSE06": 46.3, "DD-r²SCAN": 44.7, "r²SCAN": 45.0, "G₀W₀": 53.8}, "dipole_to_add_per_unit_charge_for_the_conduction_band_in_HSE06_eV": [8.4, 7.8, 9.0, 0.0, -0.6, 0.0]}, "states": [{"charge": -3, "net_spin_μB": 0, "structure_in_HSE06": {"point_group_within_0.1_Å": "1", "in_words": "One S has 2 Ga at 2.23 Å, and lies 0.41 Å from a site of O, which in the perfect crystal has 3 neighbours at a mean 1.91 Å. One Ga lies between the sites, with 6 O at 1.92 to 2.07 Å. One Ga lies between the sites, with 4 O at 1.87 to 1.92 Å and 2 O at 2.16 to 2.20 Å. A site of Ga, which in the perfect crystal has 4 neighbours at a mean 1.84 Å, is empty, with 4 O at 1.76 to 1.95 Å from its middle. A site of Ga, which in the perfect crystal has 4 neighbours at a mean 1.84 Å, is empty, with 1 S at 1.70 Å and 3 O at 1.89 to 1.96 Å from its middle. A site of Ga, which in the perfect crystal has 4 neighbours at a mean 1.84 Å, is empty, with 4 O at 1.77 to 2.03 Å from its middle.", "nearest_atoms_Å": ["Ga -0.10 -0.03 2.40", "Ga 0.70 0.01 -0.70", "S -0.73 0.03 -3.80", "O 0.36 1.36 0.76", "O 0.36 -1.37 0.77", "O -1.80 -0.01 1.64", "O -0.27 1.48 3.56", "O 1.76 -0.02 2.89", "O -0.26 -1.52 3.59", "O 1.10 -1.50 -1.82", "O 1.10 1.51 -1.83", "O 2.75 0.00 -0.41", "O -1.31 -0.01 -0.87", "O -2.79 0.00 4.78", "Ga -0.08 1.58 -5.27", "Ga -0.08 -1.56 -5.23"]}, "Bader_charges_and_volumes_in_HSE06": "S -1.02 e and 22.2 Å³; Ga +2.05 e and 6.9 Å³; Ga +2.01 e and 6.9 Å³; the perfect host's Ga +2.01 e and 7.7 Å³; the perfect host's O -1.34 e and 12.4 Å³", "elastic_dipole_eV": {"HSE06": [11.4, -4.1, 20.5, 0.3, -1.9, 0.1], "DD-r²SCAN": [11.8, -4.5, 20.9, 0.3, -1.8, 0.2], "r²SCAN": [12.1, -3.5, 19.4, 0.3, -1.1, 0.2]}, "relaxation_volume_Å3": {"HSE06": 8.3, "DD-r²SCAN": 7.7, "r²SCAN": 8.5}, "relaxation_volume_with_the_Fermi_level_at_the_conduction_band_Å3": {"HSE06": -13.9, "DD-r²SCAN": -13.8, "r²SCAN": -13.2}, "slopes_of_the_formation_energy": {"meV_per_%_of_biaxial_strain": {"(0 0 1)": {"HSE06": 54, "DD-r²SCAN": 62, "r²SCAN": 38}}, "meV_per_%_of_strain_under_uniaxial_stress": {"[1 0 0]": {"HSE06": -55, "DD-r²SCAN": -57, "r²SCAN": -64}}}}], "agreement_of_the_methods": "Each of the defect's volumes and slopes has 3 methods. Of the 4 that aren't close to zero, they agree on every sign, and their range is a median 12% of the largest size.", "series_in_HSE06": {"hydrostatic_pressure": {"volume_change_%": [-1.5, 0.0, 1.5], "pressure_GPa": [2.8, 0.0, -2.63], "band_gap_eV": [4.316, 4.19, 4.065], "charge_-3": {"change_in_formation_energy_meV": [129, 0, -144], "mean_distance_from_S_to_its_2_nearest_Ga_Å": [2.224, 2.229, 2.233], "mean_distance_from_an_empty_site_of_Ga_to_its_neighbours_less_any_that_has_left_its_site_Å": [1.846, 1.862, 1.878]}}, "biaxial_strain_on_(0 0 1)": {"strain_%": [-2.0, -1.0, 0.0, 1.0, 2.0], "stress_GPa": [-7.17, -3.62, 0.0, 3.62, 7.17], "volume_change_per_unit_strain": 1.39, "band_gap_eV": [4.386, 4.293, 4.19, 4.038, 3.861], "rise_of_the_valence_top_beyond_its_mean_slope_meV": [-2, -1, 0, 41, 98], "charge_-3": {"change_in_formation_energy_meV": [-189, -79, 0, -85, -263], "mean_distance_from_S_to_its_2_nearest_Ga_Å": [2.235, 2.231, 2.229, 2.228, 2.23], "mean_distance_from_an_empty_site_of_Ga_to_its_neighbours_less_any_that_has_left_its_site_Å": [1.84, 1.851, 1.862, 1.874, 1.888]}}, "uniaxial_stress_along_[1 0 0]": {"strain_%": [-1.0, 0.0, 1.0], "stress_GPa": [-1.6, 0.0, 1.59], "volume_change_per_unit_strain": 0.39, "band_gap_eV": [4.221, 4.19, 4.157], "charge_-3": {"change_in_formation_energy_meV": [52, 0, -67], "mean_distance_from_S_to_its_2_nearest_Ga_Å": [2.233, 2.229, 2.225], "mean_distance_from_an_empty_site_of_Ga_to_its_neighbours_less_any_that_has_left_its_site_Å": [1.859, 1.862, 1.865]}}}, "run_times": ["HSE06 relaxation and search for lower states of the perfect supercell, in the DFT code (170 atoms): 29 s on one H200.", "HSE06 relaxation and search for lower states, in the DFT code (169 atoms): 37 s on one H100.", "HSE06 relaxations and searches for lower states under strain of the perfect supercell, in the DFT code, 2 runs (170 atoms): 53 to 57 s each on one H200.", "HSE06 relaxations and searches for lower states under strain of the perfect supercell, in the DFT code (170 atoms): 91 s on one H100.", "HSE06 relaxations and searches for lower states under strain, in the DFT code (169 atoms): 193 s on one H100.", "DD-r²SCAN relaxation and search for lower states of the perfect supercell, in the DFT code (170 atoms): 42 s on one H200.", "DD-r²SCAN relaxation and search for lower states, in the DFT code (169 atoms): 48 s on one H100.", "r²SCAN relaxation and search for lower states of the perfect supercell, in the DFT code (170 atoms): 139 s on 8 vCPUs (AMD EPYC).", "r²SCAN relaxation and search for lower states, in the DFT code (169 atoms): 227 s on 8 vCPUs (Intel Xeon 6975P-C)."]}